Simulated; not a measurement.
{"series": "added HX (7.5 per nm²), on bare amorphous HfO₂", "what_changes": "the halogen X", "about": "These values are gathered from the members' own records, and the series may have further members that aren't given here. A pair of members is compared in the methods that have both. The methods disagree on it if two put it in opposite orders, each by more than any stated margin, and it's otherwise too close to tell if one is within that margin. Signs are counted likewise. A percentage is null where the mean size is within the margin. Agreement between methods doesn't show that they're right.", "quantities": [{"quantity": "the mean energy of HX(g) → HX(surface, split or whole), in eV", "methods_and_checks": ["r²SCAN+rVV10, on the lowest structures that a search on learned potentials and DFT's relaxations found. A mean or a change counts from the starting surface. RPBE, rev-vdW-DF2 and HSE06 are single points on the r²SCAN+rVV10 structures and lattice, and of those only rev-vdW-DF2 has dispersion. The cell keeps the untreated lattice, so a modified layer can be strained. Energies have no zero-point, thermal or spin–orbit terms, and none is a barrier. These values haven't been checked against measurements."], "members": [{"member": "F", "note": "Back bonds broken in the cell: 10. Added atoms that lie beneath a neighbour, other than H on N, O or a halogen: 0. Atoms other than H, N, O, S and halogens that lie over 1.2 Å from the starting places that they best match: 2 Hf (up to 3.0 Å). Still whole: 0 of the 9 HF. New bonds among the surface's own atoms: 6 Hf–O. Formed, and still on the surface: 2 H₂O (2 bonded to an atom of the surface).", "r²SCAN+rVV10": -1.81, "RPBE": -1.11, "rev-vdW-DF2": -1.57, "HSE06": -1.5}, {"member": "Cl", "note": "Back bonds broken in the cell: 8. Added atoms that lie beneath a neighbour, other than H on N, O or a halogen: 1. Atoms other than H, N, O, S and halogens that lie over 1.2 Å from the starting places that they best match: 1 Hf (up to 5.2 Å; 1 lifted by over 1.5 Å, and at most 2.9). Still whole: 0 of the 9 HCl. New bonds among the surface's own atoms: 4 Hf–O. Formed, and still on the surface: 2 H₂O (2 bonded to an atom of the surface).", "r²SCAN+rVV10": -1.48, "RPBE": -0.74, "rev-vdW-DF2": -1.27, "HSE06": -1.19}, {"member": "Br", "note": "Back bonds broken in the cell: 8. Added atoms that lie beneath a neighbour, other than H on N, O or a halogen: 1. Atoms other than H, N, O, S and halogens that lie over 1.2 Å from the starting places that they best match: 1 Hf (up to 5.3 Å; 1 lifted by over 1.5 Å, and at most 3.0). Still whole: 0 of the 9 HBr. New bonds among the surface's own atoms: 4 Hf–O. Formed, and still on the surface: 2 H₂O (2 bonded to an atom of the surface).", "r²SCAN+rVV10": -1.44, "RPBE": -0.63, "rev-vdW-DF2": -1.22, "HSE06": -1.12}], "agreement": {"margin": 0.03, "all methods": {"on_each_member's_sign": {"agree": 3, "disagree": 0}, "on_each_pair's_order": {"agree": 3, "disagree": 0}}, "RPBE against r²SCAN+rVV10": {"on_each_member's_sign": {"agree": 3, "disagree": 0}, "on_each_pair's_order": {"agree": 3, "disagree": 0}, "mean_difference": 0.75, "mean_absolute_difference_as_percent_of_the_mean_size": 47.6, "mean_absolute_difference_in_changes_between_members_as_percent_of_their_mean_size": 29.7}, "rev-vdW-DF2 against r²SCAN+rVV10": {"on_each_member's_sign": {"agree": 3, "disagree": 0}, "on_each_pair's_order": {"agree": 3, "disagree": 0}, "mean_difference": 0.223, "mean_absolute_difference_as_percent_of_the_mean_size": 14.2, "mean_absolute_difference_in_changes_between_members_as_percent_of_their_mean_size": 8.1}, "HSE06 against r²SCAN+rVV10": {"on_each_member's_sign": {"agree": 3, "disagree": 0}, "on_each_pair's_order": {"agree": 3, "disagree": 0}, "mean_difference": 0.307, "mean_absolute_difference_as_percent_of_the_mean_size": 19.5, "mean_absolute_difference_in_changes_between_members_as_percent_of_their_mean_size": 8.1}}}, {"quantity": "the rise of the vacuum level over the slab's inside, in eV", "methods_and_checks": ["r²SCAN+rVV10, on the lowest structures that a search on learned potentials and DFT's relaxations found. A mean or a change counts from the starting surface. RPBE, rev-vdW-DF2 and HSE06 are single points on the r²SCAN+rVV10 structures and lattice, and of those only rev-vdW-DF2 has dispersion. The cell keeps the untreated lattice, so a modified layer can be strained. Energies have no zero-point, thermal or spin–orbit terms, and none is a barrier. These values haven't been checked against measurements. A rebuilt layer's shift of levels depends on the structure that its search ended in, which all the methods share. In 76 such layers a second search moved it by a mean 22% (0.24 eV) in r²SCAN+rVV10, and by up to 2 eV, with a change of sign. It moved 78 plain overlayers' shifts by a mean 4%, and seven of those by 0.05 to 0.5 eV."], "members": [{"member": "F", "r²SCAN+rVV10": -0.04, "RPBE": -0.02, "rev-vdW-DF2": -0.08, "HSE06": 0.02}, {"member": "Cl", "r²SCAN+rVV10": 0.62, "RPBE": 0.69, "rev-vdW-DF2": 0.55, "HSE06": 0.64}, {"member": "Br", "r²SCAN+rVV10": 0.73, "RPBE": 0.77, "rev-vdW-DF2": 0.63, "HSE06": 0.75}], "agreement": {"margin": 0.03, "all methods": {"on_each_member's_sign": {"agree": 2, "disagree": 0, "too_close_to_tell": 1}, "on_each_pair's_order": {"agree": 3, "disagree": 0}}, "RPBE against r²SCAN+rVV10": {"on_each_member's_sign": {"agree": 2, "disagree": 0, "too_close_to_tell": 1}, "on_each_pair's_order": {"agree": 3, "disagree": 0}, "mean_difference": 0.0433, "mean_absolute_difference_as_percent_of_the_mean_size": 9.4, "mean_absolute_difference_in_changes_between_members_as_percent_of_their_mean_size": 6.5}, "rev-vdW-DF2 against r²SCAN+rVV10": {"on_each_member's_sign": {"agree": 3, "disagree": 0}, "on_each_pair's_order": {"agree": 3, "disagree": 0}, "mean_difference": -0.07, "mean_absolute_difference_as_percent_of_the_mean_size": 15.1, "mean_absolute_difference_in_changes_between_members_as_percent_of_their_mean_size": 7.8}, "HSE06 against r²SCAN+rVV10": {"on_each_member's_sign": {"agree": 2, "disagree": 0, "too_close_to_tell": 1}, "on_each_pair's_order": {"agree": 3, "disagree": 0}, "mean_difference": 0.0333, "mean_absolute_difference_as_percent_of_the_mean_size": 7.2, "mean_absolute_difference_in_changes_between_members_as_percent_of_their_mean_size": 5.2}}}, {"quantity": "the energy to take off HfX₄(g), in eV", "methods_and_checks": ["r²SCAN+rVV10. Each value is one local removal from the lowest structure that a search found, with ligands from within 5 Å. What stays behind was only relaxed, so a value is an upper bound, and can jump by several eV between members with the atom that was within reach and how well its hole heals. All the methods share those structures, so their agreement doesn't make such a jump a trend in etching. None has been checked against a measurement. RPBE, rev-vdW-DF2 and HSE06 are single points on the r²SCAN+rVV10 structures and lattice, and of those only rev-vdW-DF2 has dispersion. The cell keeps the untreated lattice, so a modified layer can be strained. Energies have no zero-point, thermal or spin–orbit terms, and none is a barrier."], "members": [{"member": "F", "note": "Bonds cut: 2 Hf–O and 4 Hf–F. It had 4 of its 4 ligands already. With the rest in its lowest known form it would be 4.53 eV in r²SCAN+rVV10.", "r²SCAN+rVV10": 4.82, "RPBE": 1.81, "rev-vdW-DF2": 3.89, "HSE06": 3.5}, {"member": "Cl", "note": "Bonds cut: 2 Hf–O and 1 Hf–Cl. It had 4 of its 4 ligands already. With the rest in its lowest known form it would be 2.22 eV in r²SCAN+rVV10.", "r²SCAN+rVV10": 2.93, "RPBE": 0.7, "rev-vdW-DF2": 2.49, "HSE06": 1.82}, {"member": "Br", "note": "Bonds cut: 2 Hf–O and 1 Hf–Br. It had 4 of its 4 ligands already. With the rest in its lowest known form it would be 1.75 eV in r²SCAN+rVV10.", "r²SCAN+rVV10": 2.67, "RPBE": 0.18, "rev-vdW-DF2": 2.2, "HSE06": 1.41}], "agreement": {"margin": 0.03, "all methods": {"on_each_member's_sign": {"agree": 3, "disagree": 0}, "on_each_pair's_order": {"agree": 3, "disagree": 0}}, "RPBE against r²SCAN+rVV10": {"on_each_member's_sign": {"agree": 3, "disagree": 0}, "on_each_pair's_order": {"agree": 3, "disagree": 0}, "mean_difference": -2.58, "mean_absolute_difference_as_percent_of_the_mean_size": 74.2, "mean_absolute_difference_in_changes_between_members_as_percent_of_their_mean_size": 36.3}, "rev-vdW-DF2 against r²SCAN+rVV10": {"on_each_member's_sign": {"agree": 3, "disagree": 0}, "on_each_pair's_order": {"agree": 3, "disagree": 0}, "mean_difference": -0.613, "mean_absolute_difference_as_percent_of_the_mean_size": 17.7, "mean_absolute_difference_in_changes_between_members_as_percent_of_their_mean_size": 22.8}, "HSE06 against r²SCAN+rVV10": {"on_each_member's_sign": {"agree": 3, "disagree": 0}, "on_each_pair's_order": {"agree": 3, "disagree": 0}, "mean_difference": -1.23, "mean_absolute_difference_as_percent_of_the_mean_size": 35.4, "mean_absolute_difference_in_changes_between_members_as_percent_of_their_mean_size": 9.8}}}, {"quantity": "the energy to take off H₂O(g), in eV", "methods_and_checks": ["r²SCAN+rVV10. Each value is one local removal from the lowest structure that a search found, with ligands from within 5 Å. What stays behind was only relaxed, so a value is an upper bound, and can jump by several eV between members with the atom that was within reach and how well its hole heals. All the methods share those structures, so their agreement doesn't make such a jump a trend in etching. None has been checked against a measurement. RPBE, rev-vdW-DF2 and HSE06 are single points on the r²SCAN+rVV10 structures and lattice, and of those only rev-vdW-DF2 has dispersion. The cell keeps the untreated lattice, so a modified layer can be strained. Energies have no zero-point, thermal or spin–orbit terms, and none is a barrier."], "members": [{"member": "F", "note": "Bonds cut: 1 Hf–O. It had 2 of its 2 ligands already.", "r²SCAN+rVV10": 0.9, "RPBE": 0.11, "rev-vdW-DF2": 0.7, "HSE06": 0.59}, {"member": "Cl", "note": "Bonds cut: 1 Hf–O. It had 2 of its 2 ligands already.", "r²SCAN+rVV10": 0.98, "RPBE": 0.24, "rev-vdW-DF2": 0.81, "HSE06": 0.66}, {"member": "Br", "note": "Bonds cut: 1 Hf–O. It had 2 of its 2 ligands already.", "r²SCAN+rVV10": 0.86, "RPBE": 0.08, "rev-vdW-DF2": 0.67, "HSE06": 0.53}], "agreement": {"margin": 0.03, "all methods": {"on_each_member's_sign": {"agree": 3, "disagree": 0}, "on_each_pair's_order": {"agree": 2, "disagree": 0, "too_close_to_tell": 1}}, "RPBE against r²SCAN+rVV10": {"on_each_member's_sign": {"agree": 3, "disagree": 0}, "on_each_pair's_order": {"agree": 2, "disagree": 0, "too_close_to_tell": 1}, "mean_difference": -0.77, "mean_absolute_difference_as_percent_of_the_mean_size": 84.3, "mean_absolute_difference_in_changes_between_members_as_percent_of_their_mean_size": 41.7}, "rev-vdW-DF2 against r²SCAN+rVV10": {"on_each_member's_sign": {"agree": 3, "disagree": 0}, "on_each_pair's_order": {"agree": 2, "disagree": 0, "too_close_to_tell": 1}, "mean_difference": -0.187, "mean_absolute_difference_as_percent_of_the_mean_size": 20.4, "mean_absolute_difference_in_changes_between_members_as_percent_of_their_mean_size": 25.0}, "HSE06 against r²SCAN+rVV10": {"on_each_member's_sign": {"agree": 3, "disagree": 0}, "on_each_pair's_order": {"agree": 3, "disagree": 0}, "mean_difference": -0.32, "mean_absolute_difference_as_percent_of_the_mean_size": 35.0, "mean_absolute_difference_in_changes_between_members_as_percent_of_their_mean_size": 16.7}}}]}